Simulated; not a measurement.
{"series": "Grain boundaries in CoSi2 (fluorite): the misorientation of the (114) twin, on other planes through [1-10]", "what_changes": "the plane's inclination to (114)", "about": "These values are gathered from the members' own records, and the series may have further members that aren't given here. A pair of members is compared in the methods that have both. The methods disagree on it if two put it in opposite orders, each by more than any stated margin, and it's otherwise too close to tell if one is within that margin. Signs are counted likewise. A percentage is null where the mean size is within the margin. Agreement between methods doesn't show that they're right.", "quantities": [{"quantity": "the boundary's energy, in J/m²", "methods_and_checks": ["DFT at 0 K in the DFT code, on the lowest form that a search with potentials found, but for any that was set aside. r²SCAN relaxed it, and PBEsol and RPBE are single points, scaled to their own bulk volumes. The boundary has the crystal's own composition. The parted faces keep the boundary's repeat, with no larger reconstruction, and may keep part of the boundary. A larger repeat or a further search may find a weaker cut. Our energies of conducting compounds' boundaries have no lab check, as we found no usable measurement."], "members": [{"member": "0.0°, Σ9 (114)[1-10] symmetric tilt boundary", "note": "So one of another composition may be lower.", "r²SCAN": 1.242, "PBEsol": 1.201, "RPBE": 1.036}, {"member": "35.3°, Σ9 (111)/(-1-15)[1-10] asymmetric tilt boundary", "note": "So one of another composition may be lower.", "r²SCAN": 1.015, "PBEsol": 0.941, "RPBE": 0.826}, {"member": "90.0°, Σ9 (221)[1-10] symmetric tilt boundary", "note": "So one of another composition may be lower.", "r²SCAN": 0.974, "PBEsol": 0.947, "RPBE": 0.798}], "agreement": {"margin": 0.02, "all methods": {"on_each_member's_sign": {"agree": 3, "disagree": 0}, "on_each_pair's_order": {"agree": 2, "disagree": 0, "too_close_to_tell": 1}}, "PBEsol against r²SCAN": {"on_each_member's_sign": {"agree": 3, "disagree": 0}, "on_each_pair's_order": {"agree": 2, "disagree": 0, "too_close_to_tell": 1}, "mean_difference": -0.0473, "mean_absolute_difference_as_percent_of_the_mean_size": 4.4, "mean_absolute_difference_in_changes_between_members_as_percent_of_their_mean_size": 17.5}, "RPBE against r²SCAN": {"on_each_member's_sign": {"agree": 3, "disagree": 0}, "on_each_pair's_order": {"agree": 3, "disagree": 0}, "mean_difference": -0.19, "mean_absolute_difference_as_percent_of_the_mean_size": 17.7, "mean_absolute_difference_in_changes_between_members_as_percent_of_their_mean_size": 11.2}}}, {"quantity": "the work of separation, in J/m²", "methods_and_checks": ["DFT at 0 K in the DFT code, on the lowest form that a search with potentials found, but for any that was set aside. r²SCAN relaxed it, and PBEsol and RPBE are single points, scaled to their own bulk volumes. The boundary has the crystal's own composition. The parted faces keep the boundary's repeat, with no larger reconstruction, and may keep part of the boundary. A larger repeat or a further search may find a weaker cut. Our energies of conducting compounds' boundaries have no lab check, as we found no usable measurement."], "members": [{"member": "0.0°, Σ9 (114)[1-10] symmetric tilt boundary", "note": "So one of another composition may be lower.", "r²SCAN": 3.3, "PBEsol": 3.52, "RPBE": 2.67}, {"member": "35.3°, Σ9 (111)/(-1-15)[1-10] asymmetric tilt boundary", "note": "So one of another composition may be lower.", "r²SCAN": 3.08, "PBEsol": 3.25, "RPBE": 2.43}, {"member": "90.0°, Σ9 (221)[1-10] symmetric tilt boundary", "note": "So one of another composition may be lower.", "r²SCAN": 2.75, "PBEsol": 2.88, "RPBE": 2.13}], "agreement": {"margin": 0.04, "all methods": {"on_each_member's_sign": {"agree": 3, "disagree": 0}, "on_each_pair's_order": {"agree": 3, "disagree": 0}}, "PBEsol against r²SCAN": {"on_each_member's_sign": {"agree": 3, "disagree": 0}, "on_each_pair's_order": {"agree": 3, "disagree": 0}, "mean_difference": 0.173, "mean_absolute_difference_as_percent_of_the_mean_size": 5.7, "mean_absolute_difference_in_changes_between_members_as_percent_of_their_mean_size": 16.4}, "RPBE against r²SCAN": {"on_each_member's_sign": {"agree": 3, "disagree": 0}, "on_each_pair's_order": {"agree": 3, "disagree": 0}, "mean_difference": -0.633, "mean_absolute_difference_as_percent_of_the_mean_size": 20.8, "mean_absolute_difference_in_changes_between_members_as_percent_of_their_mean_size": 5.5}}}, {"quantity": "the excess volume, in Å³/Å²", "methods_and_checks": ["DFT at 0 K in the DFT code, on the lowest form that a search with potentials found, but for any that was set aside. r²SCAN relaxed it, and PBEsol and RPBE are single points, scaled to their own bulk volumes. The boundary has the crystal's own composition. The parted faces keep the boundary's repeat, with no larger reconstruction, and may keep part of the boundary. A larger repeat or a further search may find a weaker cut. Our energies of conducting compounds' boundaries have no lab check, as we found no usable measurement."], "members": [{"member": "0.0°, Σ9 (114)[1-10] symmetric tilt boundary", "note": "So one of another composition may be lower.", "r²SCAN": 0.3}, {"member": "35.3°, Σ9 (111)/(-1-15)[1-10] asymmetric tilt boundary", "note": "So one of another composition may be lower.", "r²SCAN": 0.25}, {"member": "90.0°, Σ9 (221)[1-10] symmetric tilt boundary", "note": "So one of another composition may be lower.", "r²SCAN": 0.09}]}]}